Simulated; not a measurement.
{"reaction": "RuO4 + SiF(OH)(OSiH3)2 → RuO3(OSiF(OSiH3)2)(OH)", "site": "SiF(OH)(OSiH3)2 stands for a silanol beside a fluoride. The surface is silica.", "what": "Addition across Ru=O. It breaks H–O, and makes Ru–O and H–O.", "about": "In area-selective deposition, unwanted growth often starts at a few sites or flaws of the surface that should stay bare. This is one first reaction at such a site, of a precursor, a fragment of one, an inhibitor, a co-reactant or a by-product. The second reactant is a small molecule that stands for one site of a surface, and its other groups only cap the bonds that would go on into the solid. It's free in the gas, so it lacks the solid's stiffness, crowding and neighbouring sites, and a cap that bends round and binds can set a value or a trend. Each molecule is taken as a monomer, though some dimerise, as many of Al's do. The entropies and rates are those of two free molecules, so they don't give a chance of sticking to a surface. The reaction was listed by rule, so the same pair may react faster in another way, and its molecules may never have been made. A complex may be held by a cap, and needn't be the lowest. Formulas show which atoms were joined at the start, and no multiple bonds.", "method": {"program": "PySCF 2.15.1, in Gaussian basis sets with density fitting. Elements beyond Kr have scalar-relativistic core potentials, and lighter ones no relativity.", "search": "The learned potential OrbMol-v2 searched each molecule's shapes, conformers and spins. It sought the path from random guesses with the bonds half made, and by drawing the free molecules together, and followed each saddle down on both sides. Isomers of one complex are taken to interconvert freely.", "structures": "The lowest few forms of each molecule and the lowest path's saddles were relaxed in ωB97X-D3(BJ), in def2-TZVP with def2-SVP on C and H. So were that path's intermediates, and the reactants' complex and the deepest one where the potential binds them by over 34 kJ/mol, in one whole spin. That functional also gave the harmonic vibrations (by finite differences), the dipoles, the Mayer bond orders and the Hirshfeld charges, whose free atoms are spherical, spin-restricted Hartree–Fock ones.", "energies": "Single points on those structures in def2-TZVPD, with no counterpoise correction. ωB97M-V is the main method, and each molecule has the spin that is lowest in it. Open shells are unrestricted, and so is a singlet saddle, pair's complex or molecule with a partly filled d shell, where ωB97X-D3(BJ) finds that lower. Those states were tested for stability only in that functional, from which the others start. The d⁰ molecules of Cr, Ru and Os were tested too, unless a doubt says otherwise, but are taken as open shells only where all four functionals prefer that by 8 kJ/mol or more, since exact exchange favours it. Other singlet molecules are restricted and untested. r²SCAN has no exact exchange, and usually puts barriers too low. Spin–orbit coupling is left out, but for the levels of free O, OH and halogen atoms, which are from separate first-order PBE0 runs in our DFT code.", "thermal_terms": "Ideal gases at 1 bar, of rigid rotors with unscaled harmonic vibrations, each in one conformer. The entropy of modes under about 100 cm⁻¹ is damped by Grimme's formula. All the methods share these terms.", "rates": "Transition-state theory from the free reactants over each saddle, with Eckart's tunnelling. That is in series with their meeting, as hard spheres 5 Å across, and with the products' parting, by detailed balance with such a meeting (or for a single product, with its falling apart at kT/h). They're forward rates, in the limit of high pressure, with any complex in a steady state. An error of 10 kJ/mol changes one eightfold at 300 °C. The shared entropies' error can be tenfold too, and isn't in the spread."}, "known_errors": ["Against measurements on small molecules, ωB97M-V missed three of our five marks. Its reaction enthalpies are off by 7 kJ/mol on average (8%) in 27 cases with no transition metal, which passed, and by 20 (24%) in 14 with one, which missed. Its 16 rates of abstraction are off threefold on average, which passed. Its 12 other rates are off twentyfold, and their changes between like cases by 106%, which missed. The worst are its only two of transition metals: Ti(NMe2)4 with NH3 is ten million times too slow, for no known reason, and Fe(CO)4 with H2, which changes spin, 20,000 times too fast. Its 20 activation energies are off by 7 kJ/mol (42%), which missed. In that order CCSD(T), which lacks that Ti case, is off by 6%, 16%, elevenfold, eightfold and 21%. Four more cases have no calculated rate. Nearly all the rates are of silanes and germanes, and none is of Mo, W, Ru, Rh or Ir, nor of an exchange between centres, a silylation, an addition to an oxo or a transfer of O.", "In 47 random cases with a rate, most of them small, a separate search from other random starts gave one over ten times higher in 1 (2%), by 300,000 times, and over ten times lower in 2.", "DFT refines only the potential's lowest saddle for a stage, unless that fails. ", "No site's model was checked against a measurement on a surface. So a small difference between two sites may be chance."], "molecules": {"RuO4": {"spin": "singlet", "charges_e": ["Ru +1.07"], "dipole_D": 0.0, "symmetry_number": 12}, "SiF(OH)(OSiH3)2": {"spin": "singlet", "reacting_bonds": ["H–O 0.96 Å, order 0.93"], "dipole_D": 1.27, "symmetry_number": 1}, "RuO3(OSiF(OSiH3)2)(OH)": {"spin": "singlet", "reacting_bonds": ["Ru–O 2.00 Å, order 0.67", "H–O 0.98 Å, order 0.93"], "charges_e": ["Ru +1.08"], "dipole_D": 1.21, "symmetry_number": 1}}, "the_parted_bond_in_the_product": "H–O 1.85 Å, order 0.02", "reaction_enthalpy_at_298_K_kJ_mol": {"ωB97M-V": 100.4, "PW6B95-D3(BJ)": 96.6, "PBE0-D3(BJ)": 99.5, "r²SCAN-D4": 86.5, "range": "13.9 kJ/mol, 15% of their mean size", "signs": "agree"}, "of_which_zero_point_kJ_mol": 7.7, "reaction_entropy_at_298_K_J_mol_K": -181.3, "ωB97M-V_reaction_free_energy_at_1_bar_kJ_mol": {"100 °C": 168.7, "200 °C": 187.6, "300 °C": 206.4, "400 °C": 225.2}, "paths": [{"whole_spin": "singlet", "tries": 176, "path": "The lowest found. A lower one may exist.", "stages": [{"saddle_between": "the reactants' complex and the product, by descents on the potential, whose saddle is like this one", "imaginary_mode_cm-1": "885i", "enthalpy_over_the_free_reactants_at_298_K_kJ_mol": {"ωB97M-V": 116.0, "PW6B95-D3(BJ)": 114.6, "PBE0-D3(BJ)": 109.5, "r²SCAN-D4": 95.3, "range": "20.7 kJ/mol, 19% of their mean size", "signs": "agree"}, "of_which_zero_point_kJ_mol": -4.2, "entropy_at_298_K_J_mol_K": -176.6, "parting": ["H–O 1.34 Å, order 0.29"], "forming": ["Ru–O 2.23 Å, order 0.48", "H–O 1.11 Å, order 0.64"], "charge_on_the_first_reactants_atoms_e": 0.2, "structure_Å": "Ru 0.00 0.00 0.00; O -0.37 1.60 0.10; O 0.99 -0.55 -1.39; O 1.18 -0.25 1.13; O -1.27 -0.95 0.46; O -1.09 0.15 -1.93; H 0.14 -0.35 -2.08; Si -2.59 -0.33 -2.28; F -3.58 0.32 -1.21; O -2.75 -1.93 -2.19; Si -3.61 -3.10 -2.99; H -3.04 -3.29 -4.35; H -3.48 -4.35 -2.21; H -5.03 -2.70 -3.10; O -3.03 0.17 -3.75; Si -2.60 1.40 -4.76; H -1.22 1.18 -5.26; H -2.66 2.70 -4.04; H -3.54 1.41 -5.90"}]}], "rates": {"°C": [100, 200, 300, 400], "log10_rate_constant_cm3_per_molecule_and_s": {"ωB97M-V": [-31.8, -28.4, -26.2, -24.6], "PW6B95-D3(BJ)": [-31.6, -28.2, -26.0, -24.4], "PBE0-D3(BJ)": [-30.9, -27.7, -25.6, -24.1], "r²SCAN-D4": [-29.0, -26.2, -24.3, -23.0], "range": [2.8, 2.2, 1.9, 1.6]}, "ωB97M-V_log10_chance_per_collision": [-22.2, -18.8, -16.6, -15.1], "ωB97M-V_limited_at_300_°C_by": "a saddle", "ωB97M-V_tunnelling_factor_at_the_highest_saddle": [1.6, 1.3, 1.2, 1.2]}, "doubts": ["Some of these results are doubtful; see the notes after them."], "notes_on_the_results": {"doubts": ["In ωB97X-D3(BJ) RuO3(OSiF(OSiH3)2)(OH) has a singlet form at least 111 kJ/mol lower, in which a new O–O bond has formed, so it may not last.", "RuO3(OSiF(OSiH3)2)(OH) also has a triplet, whose energy over the closed shell in kJ/mol is -15 in ωB97M-V, +0 in PW6B95-D3(BJ), +0 in PBE0-D3(BJ), +42 in r²SCAN-D4. Exact exchange favours such states, and the functionals don't all clearly prefer it, so every method's values are for the closed shell."]}, "run_times": ["search over shapes, conformers and spins, with the learned potential OrbMol-v2, 3 runs (5 to 19 atoms): 20 to 223 s each on 4 vCPUs (AMD EPYC, Intel Xeon).", "ωB97X-D3(BJ) relaxations and vibrations, and single points in four functionals, in PySCF, 3 runs (5 to 14 atoms): 175 to 1,691 s each on 8 vCPUs (AMD EPYC).", "ωB97X-D3(BJ) relaxations and vibrations, and single points in four functionals, in PySCF, 3 runs (19 atoms): 4,539 to 5,600 s each on 32 vCPUs (AMD EPYC).", "search for a reaction's path, with the learned potential OrbMol-v2, 2 runs (19 atoms): 249 to 472 s each on 16 vCPUs (AMD EPYC, Intel Xeon).", "ωB97X-D3(BJ) saddle search and vibrations, and single points in four functionals, in PySCF (19 atoms): 2,244 s on 32 vCPUs (AMD EPYC)."]}